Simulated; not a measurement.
{"material": "amorphous Si₅₁Mg₄₂Ti₇ oxynitride with 9% N", "family": "silicate, aluminate and oxynitride glasses", "design": {"Al": 0, "Mg": 42, "Sr": 0, "La": 0, "Y": 0, "Sc": 0, "Ta": 0, "Ti": 7, "nitrogen": 9}, "nominal_atomic_percent": {"Si": 20.3, "Mg": 16.72, "Ti": 2.79, "O": 54.77, "N": 5.42}, "method": "One small cell of this glass, which a learned potential quenched from the melt. r²SCAN in the DFT code relaxed the atoms without spin, in a cell whose volume the potential had set, and HSE06 was run on the result. A gap lies between a cell's highest filled and lowest empty levels at Γ, so tail and defect states count. The formation energy is from the elements' crystals and O₂ and N₂ molecules, with no correction. The quench is many orders of magnitude faster than any real melt's, and the glass has no hydrogen or pores, so a deposited film may be denser or lighter. This composition may crystallise, unmix or lose nitrogen when it is really melted.", "check_against_measurements": "None of these values has been checked against measurements.", "atoms_in_the_cell": {"Mg": 13, "N": 4, "O": 43, "Si": 15, "Ti": 3}, "shows_crystalline_order": false, "formation_energy_ev_per_atom": -2.775, "r2scan_gap_ev": 3.218, "hse06_gap_ev": 4.448, "relaxation": {"converged": true, "steps": 13, "energy_change_ev": -0.155, "largest_force_left_ev_per_angstrom": 0.027}, "structure_from_the_learned_potential": {"cubic_cell_side_angstrom": 9.931, "positions_angstrom": {"Mg": [[5.61, 1.947, 0.837], [2.179, 5.511, 2.277], [8.133, 2.503, 2.712], [3.079, 9.872, 1.632], [3.314, 5.761, 7.246], [4.206, 4.598, 0.075], [7.398, 5.709, 6.078], [9.417, 4.82, 3.484], [7.777, 0.934, 5.537], [7.966, 3.305, 7.805], [9.759, 0.387, 7.451], [0.916, 4.457, 9.272], [3.785, 2.817, 3.056]], "N": [[3.659, 8.974, 9.797], [4.805, 6.265, 8.804], [7.365, 7.652, 8.971], [0.153, 2.775, 3.299]], "O": [[5.614, 6.049, 3.126], [1.961, 1.091, 4.568], [5.692, 4.465, 5.139], [4.185, 3.126, 6.739], [7.495, 2.375, 0.862], [3.195, 6.239, 0.855], [0.083, 1.594, 0.9], [0.592, 6.307, 2.965], [4.664, 2.685, 9.302], [1.38, 9.115, 6.743], [9.804, 3.946, 7.715], [4.422, 9.082, 6.969], [2.542, 7.355, 8.275], [1.242, 4.038, 1.22], [5.18, 3.771, 1.81], [3.389, 4.699, 3.69], [9.16, 7.91, 1.475], [7.911, 9.621, 6.954], [1.342, 5.871, 6.599], [6.363, 7.527, 6.269], [0.224, 6.245, 9.192], [4.918, 1.981, 4.533], [1.375, 3.481, 5.574], [2.722, 4.109, 8.548], [5.656, 9.261, 4.582], [8.839, 7.167, 6.81], [2.667, 1.333, 8.103], [2.496, 1.873, 1.929], [4.302, 6.546, 5.505], [7.195, 1.156, 3.685], [9.832, 8.832, 8.912], [3.307, 8.566, 4.764], [7.639, 4.395, 2.824], [4.898, 0.753, 2.295], [6.676, 5.61, 0.676], [1.746, 8.696, 2.416], [9.923, 8.588, 4.143], [9.609, 1.453, 5.729], [6.812, 2.455, 6.391], [9.018, 4.824, 5.386], [8.757, 1.701, 8.55], [7.044, 5.059, 7.954], [7.928, 9.86, 0.439]], "Si": [[0.361, 7.901, 2.675], [5.442, 2.961, 5.77], [0.399, 4.555, 6.33], [8.566, 1.391, 0.161], [4.649, 5.481, 4.312], [3.639, 7.266, 9.592], [1.026, 2.545, 1.85], [6.325, 4.949, 2.102], [7.557, 8.11, 7.272], [6.475, 6.145, 9.051], [0.757, 2.188, 4.783], [4.798, 8.242, 5.604], [5.657, 0.679, 3.718], [8.603, 8.43, 0.02], [3.512, 2.711, 8.179]], "Ti": [[1.653, 9.221, 4.847], [0.546, 7.245, 7.844], [3.03, 9.39, 8.076]]}}, "structure_relaxed_by_dft": {"cubic_cell_side_angstrom": 9.931, "positions_angstrom": {"Mg": [[5.621, 1.93, 0.842], [2.169, 5.542, 2.242], [8.142, 2.496, 2.733], [3.063, 9.844, 1.568], [3.279, 5.802, 7.259], [4.267, 4.602, 0.066], [7.453, 5.748, 6.114], [9.408, 4.868, 3.474], [7.815, 0.923, 5.542], [7.961, 3.31, 7.818], [9.727, 0.38, 7.507], [0.933, 4.44, 9.273], [3.759, 2.745, 3.084]], "N": [[3.801, 8.966, 9.772], [4.788, 6.266, 8.724], [7.33, 7.644, 8.976], [0.166, 2.802, 3.328]], "O": [[5.583, 6.018, 3.102], [2.033, 1.175, 4.576], [5.666, 4.446, 5.136], [4.194, 3.064, 6.742], [7.493, 2.4, 0.879], [3.268, 6.206, 0.846], [0.043, 1.578, 0.954], [0.584, 6.337, 2.945], [4.716, 2.714, 9.3], [1.385, 9.167, 6.836], [9.782, 3.993, 7.727], [4.416, 9.039, 6.958], [2.509, 7.403, 8.36], [1.247, 4.016, 1.215], [5.17, 3.71, 1.853], [3.36, 4.667, 3.687], [9.034, 7.897, 1.505], [7.877, 9.632, 6.977], [1.338, 5.898, 6.635], [6.365, 7.52, 6.269], [0.248, 6.244, 9.257], [4.945, 1.951, 4.54], [1.369, 3.504, 5.62], [2.75, 4.116, 8.547], [5.633, 9.214, 4.54], [8.834, 7.179, 6.84], [2.692, 1.341, 8.189], [2.477, 1.833, 1.918], [4.276, 6.562, 5.438], [7.216, 1.109, 3.685], [9.756, 8.821, 8.945], [3.244, 8.602, 4.752], [7.638, 4.396, 2.813], [4.885, 0.761, 2.3], [6.561, 5.533, 0.633], [1.714, 8.56, 1.937], [0.195, 8.712, 4.003], [9.663, 1.401, 5.735], [6.846, 2.459, 6.373], [9.031, 4.849, 5.379], [8.77, 1.722, 8.579], [7.051, 5.055, 7.952], [7.863, 9.886, 0.439]], "Si": [[0.402, 7.917, 2.552], [5.459, 2.939, 5.771], [0.395, 4.597, 6.345], [8.547, 1.397, 0.18], [4.631, 5.448, 4.292], [3.678, 7.26, 9.599], [1.019, 2.533, 1.863], [6.3, 4.904, 2.096], [7.551, 8.114, 7.283], [6.449, 6.148, 9.018], [0.784, 2.212, 4.809], [4.771, 8.234, 5.58], [5.671, 0.659, 3.703], [8.521, 8.436, 0.055], [3.536, 2.717, 8.2]], "Ti": [[1.646, 9.326, 4.992], [0.544, 7.256, 7.935], [3.078, 9.409, 8.124]]}}, "run_times": ["a learned potential's quench at 7 K/ps in LAMMPS, 4 melts to a run, 4 runs (399 to 402 atoms): 4,935 to 5,025 s each on 4 vCPUs (AMD EPYC).", "a learned potential's quench of 6 small cells in LAMMPS (78 atoms): 260 s on 4 vCPUs (AMD EPYC).", "r²SCAN relaxation, 6 runs (78 to 80 atoms): 37 to 82 s each on 16 vCPUs (AMD EPYC, Intel Xeon).", "r²SCAN single point, 6 runs (78 to 80 atoms): 6 to 18 s each on 16 vCPUs (AMD EPYC, Intel Xeon).", "HSE06 single point, 6 runs (78 to 80 atoms): 12 to 21 s each on 16 vCPUs (AMD EPYC)."]}